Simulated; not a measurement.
{"formula": "Mg3Ir2H12", "space_group": "Cm", "property": "Bader charges", "method": {"name": "r²SCAN, with Bader's analysis of the density", "program": "our DFT code", "known_error": "In our tests on over 100 crystals, our DFT code's and VASP's mean charges of an element differed by 0.01 e in the median, and by about 0.3 e at most, in perchlorates, where our DFT code's match a calculation with all the electrons."}, "notes": ["Sites are numbered by element in the order of the structure's list, and are given only where an element's atoms differ by 0.05 e or more.", "A Bader charge is not an oxidation state: in a salt it's usually smaller, and in an alloy it also counts how the atoms share the space.", "Our own script averages the atoms' charges, and gives any maximum of the density on a bond between two like atoms of a non-metal or metalloid to those atoms.", "The values leave out spin–orbit coupling.", "The remaining notes are on the crystal's structure and ground state.", "The gap in r²SCAN is typically 20 to 30% too narrow, by our tests."], "structure": {"cell": {"a": 8.06, "b": 4.666, "c": 8.211, "beta": 109.29}, "sites": [["Mg", "2a", 0, 0, 0], ["Mg", "2a", 0.24, 0, 0.7197], ["Mg", "2a", 0.475, 0, 0.4236], ["Ir", "2a", 0.359, 0, 0.0733], ["Ir", "2a", 0.8617, 0, 0.5899], ["H", "2a", 0.2356, 0, 0.1995], ["H", "2a", 0.4983, 0, 0.9656], ["H", "2a", 0.7139, 0, 0.6886], ["H", "2a", 1.0017, 0, 0.4808], ["H", "4b", 0.2376, 0.2558, 0.9531], ["H", "4b", 0.2471, 0.2583, 0.4511], ["H", "4b", 0.4795, 0.2452, 0.2058], ["H", "4b", 0.4771, 0.2502, 0.7206]], "relaxed_in": "r²SCAN", "starting_structure": "a guess, made by putting other elements into another crystal's structure, and relaxing or resizing it with learned potentials"}, "values": {"mean_charges_e": {"Mg": 1.72, "Ir": -0.33, "H": -0.37}, "charges_of_unlike_sites_e": {"Ir1": -0.28, "Ir2": -0.37, "H1": -0.39, "H2": -0.35, "H3": -0.38, "H4": -0.4, "H5": -0.37, "H6": -0.36, "H7": -0.38, "H8": -0.38}, "mean_basin_volumes_Å3": {"Mg": 5.7, "Ir": 21.1, "H": 7.2}}, "ground_state": {"method": "r²SCAN", "program": "our DFT code", "energy_above_hull_meV_per_atom": 0, "magnetic_order": "none"}, "run_times": {"this_property": ["Our DFT code, r²SCAN single point with Bader charges (17 atoms, 256 k-points): 6 s on 16 vCPUs (AMD EPYC)."]}}